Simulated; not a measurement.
{"property": "how strain changes a point defect's energies", "host": "β-Ga2O3", "formula": "Ga2O3", "defect": "Sr on a site of Ga", "symbol": "Sr_Ga", "method": "Plane-wave PAW DFT, in a supercell of 170 sites with one k-point away from Γ, Gaussian smearing of 0.01 eV and no symmetry, at 0 K and without vibrations, dispersion or spin–orbit coupling. Each charge starts from its own lowest site, structure and spin, which a search of many sites, rebonded shapes and random moves had found in r²SCAN and HSE06, without strain. HSE06 relaxed the atoms to 0.005 eV/Å without strain, and to 0.01 at each strain of the series. DD-r²SCAN and r²SCAN each moved the atoms again, without strain. Each method has its own lattice and elastic constants, and its cutoff's middle is 510 eV in HSE06, 570 eV in DD-r²SCAN and 570 eV in r²SCAN. DD-r²SCAN is a dielectric-dependent global hybrid on r²SCAN, whose 26.5% of exact exchange is the inverse of r²SCAN's optical permittivity. G₀W₀ gives only the slope of the host's gap, on r²SCAN's orbitals and lattice and among 4×2×2 k-points, and warned that its gap or screening isn't converged. Each relaxed cell was searched for lower electronic states. A strained one starts from the unstrained structure and magnetic order, so another form may come lower under strain. Dipoles come from the stress less the perfect supercell's, averaged over the defect's own symmetry. Charged formation energies have Kumagai and Oba's correction, with r²SCAN's static permittivity and its slope in the strain. Their dipoles take the band edge's own slope, in place of the program's estimated offset.", "known_error": "Against measurements, and as a share of their mean size, HSE06 missed the volumes of 12 dopants in Si, Ge, GaAs and diamond by 20% on average, the pressure shifts of 16 levels in Si, Ge, GaAs and InP by 19%, and the traceless dipoles of 6 defects in Si and diamond by 26%, with every clear sign right. Most of those levels' shifts are largely the band's own. No other host was checked, and so no oxide or nitride.", "definitions": "Strain and stress are positive in tension. The conventional cell's a lies along x and its b in the plane of x and y, and tensors are listed as xx, yy, zz, yz, xz and xy. The elastic dipole is minus the formation energy's slope in the strain, with the atoms' chemical potentials fixed. The relaxation volume is that energy's slope in the pressure, where 1 Å³ is 6.24 meV/GPa. It's the crystal's change of volume at a fixed number of sites. An atom's listed neighbours are only its nearest, and may leave out bonds that are over about a tenth longer. A charged defect's values depend on where its electrons go, and have the Fermi level tied to the valence band's top unless they name the conduction band. Where a strain splits either edge, dipoles and slopes take its mean, while the series takes the highest valence state and the lowest conduction one. Under biaxial strain the crystal is a film on the named plane with a free face, and under uniaxial stress a bar along the named direction with free sides, both by linear elasticity. The values hold only for the printed form and its copies under the host's symmetry. Any form on an unlike site or along an unlike bond wasn't strained, though it can lie close in energy and have slopes of the other sign.", "notes": ["By the search it can also take the charge 0, +1 and +2, at which it wasn't strained."], "host_crystal": {"space_group": "C2/m", "a_b_c_Å": {"HSE06": [12.279, 3.042, 5.808], "DD-r²SCAN": [12.163, 3.017, 5.77], "r²SCAN": [12.256, 3.04, 5.809]}, "β_in_HSE06_degrees": 103.8, "volume_per_atom_Å3": {"HSE06": 10.53, "DD-r²SCAN": 10.28, "r²SCAN": 10.51}, "bulk_modulus_GPa": {"HSE06": 181, "DD-r²SCAN": 197, "r²SCAN": 181}, "elastic_constants_in_HSE06_GPa": {"C11": 246, "C12": 127, "C13": 135, "C15": -19, "C22": 357, "C23": 81, "C25": 14, "C33": 358, "C35": 8, "C44": 52, "C46": 18, "C55": 76, "C66": 99}, "band_gap_eV": {"HSE06": 4.19, "DD-r²SCAN": 5.74, "r²SCAN": 3.02}, "gap_under_pressure_meV_per_GPa": {"HSE06": 46.3, "DD-r²SCAN": 44.7, "r²SCAN": 45.0, "G₀W₀": 53.8}, "dipole_to_add_per_unit_charge_for_the_conduction_band_in_HSE06_eV": [8.4, 7.8, 9.0, 0.0, -0.6, 0.0]}, "states": [{"charge": -1, "net_spin_μB": 0, "structure_in_HSE06": {"point_group_within_0.1_Å": "m", "in_words": "One Sr has 6 O at 2.26 to 2.44 Å and 4 Ga at 3.13 to 3.22 Å, and lies 0.21 Å from a site of Ga, which in the perfect crystal has 6 neighbours at a mean 2.00 Å. The host's other largest moves are O by 0.48 Å, O by 0.48 Å and O by 0.38 Å.", "nearest_atoms_Å": ["Sr 0.00 0.00 0.00", "O -2.25 0.00 -0.17", "O 0.56 1.92 -1.14", "O 0.56 -1.92 -1.14", "O 2.15 0.00 1.03", "O -0.08 -1.74 1.70", "O -0.08 1.74 1.70", "Ga 0.04 -3.13 0.21", "Ga 0.04 3.13 0.20", "Ga -0.08 -1.60 -2.79", "Ga -0.08 1.60 -2.79"]}, "Bader_charges_and_volumes_in_HSE06": "Sr +1.58 e and 14.1 Å³; the perfect host's Ga +2.01 e and 7.7 Å³; the perfect host's O -1.34 e and 12.4 Å³", "elastic_dipole_eV": {"HSE06": [19.7, 24.2, 17.8, 0.0, -0.1, 0.0], "DD-r²SCAN": [20.7, 26.0, 19.0, 0.0, -0.5, 0.0], "r²SCAN": [19.7, 24.4, 17.5, 0.0, -0.4, 0.0]}, "relaxation_volume_Å3": {"HSE06": 18.1, "DD-r²SCAN": 17.7, "r²SCAN": 18.1}, "relaxation_volume_with_the_Fermi_level_at_the_conduction_band_Å3": {"HSE06": 10.7, "DD-r²SCAN": 10.5, "r²SCAN": 10.9}, "slopes_of_the_formation_energy": {"meV_per_%_of_biaxial_strain": {"(0 0 1)": {"HSE06": -330, "DD-r²SCAN": -347, "r²SCAN": -331}}, "meV_per_%_of_strain_under_uniaxial_stress": {"[1 0 0]": {"HSE06": -68, "DD-r²SCAN": -69, "r²SCAN": -67}}}}], "agreement_of_the_methods": "Each of the defect's volumes and slopes has 3 methods. Of the 4 that aren't close to zero, they agree on every sign, and their range is a median 3% of the largest size.", "series_in_HSE06": {"hydrostatic_pressure": {"volume_change_%": [-1.5, 0.0, 1.5], "pressure_GPa": [2.8, 0.0, -2.63], "band_gap_eV": [4.316, 4.19, 4.065], "charge_-1": {"change_in_formation_energy_meV": [308, 0, -305], "mean_distance_from_Sr_to_its_6_nearest_O_Å": [2.344, 2.354, 2.364]}}, "biaxial_strain_on_(0 0 1)": {"strain_%": [-2.0, -1.0, 0.0, 1.0, 2.0], "stress_GPa": [-7.17, -3.62, 0.0, 3.62, 7.17], "volume_change_per_unit_strain": 1.39, "band_gap_eV": [4.386, 4.293, 4.19, 4.038, 3.861], "rise_of_the_valence_top_beyond_its_mean_slope_meV": [-2, -1, 0, 41, 98], "charge_-1": {"change_in_formation_energy_meV": [637, 326, 0, -376, -773], "mean_distance_from_Sr_to_its_6_nearest_O_Å": [2.332, 2.343, 2.354, 2.366, 2.378]}}, "uniaxial_stress_along_[1 0 0]": {"strain_%": [-1.0, 0.0, 1.0], "stress_GPa": [-1.6, 0.0, 1.59], "volume_change_per_unit_strain": 0.39, "band_gap_eV": [4.221, 4.19, 4.157], "charge_-1": {"change_in_formation_energy_meV": [68, 0, -71], "mean_distance_from_Sr_to_its_6_nearest_O_Å": [2.352, 2.354, 2.356]}}}, "run_times": ["HSE06 relaxation and search for lower states of the perfect supercell, in the DFT code (170 atoms): 29 s on one H200.", "HSE06 relaxation and search for lower states, in the DFT code (170 atoms): 36 s on one H100.", "HSE06 relaxations and searches for lower states under strain of the perfect supercell, in the DFT code, 2 runs (170 atoms): 53 to 57 s each on one H200.", "HSE06 relaxations and searches for lower states under strain of the perfect supercell, in the DFT code (170 atoms): 91 s on one H100.", "HSE06 relaxations and searches for lower states under strain, in the DFT code (170 atoms): 188 s on one H100.", "DD-r²SCAN relaxation and search for lower states of the perfect supercell, in the DFT code (170 atoms): 42 s on one H200.", "DD-r²SCAN relaxation and search for lower states, in the DFT code (170 atoms): 40 s on one H100.", "r²SCAN relaxation and search for lower states of the perfect supercell, in the DFT code (170 atoms): 139 s on 8 vCPUs (AMD EPYC).", "r²SCAN relaxation and search for lower states, in the DFT code (170 atoms): 132 s on 8 vCPUs (AMD EPYC)."]}